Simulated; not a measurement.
{"series": "Pairs of a vacancy of O with a defect on a site of Ge in rutile GeO2, at the charge +1", "what_changes": "the partner", "about": "These values are gathered from the members' own records, and the series may have further members that aren't given here. A pair of members is compared in the methods that have both. The methods disagree on it if two put it in opposite orders, each by more than any stated margin, and it's otherwise too close to tell if one is within that margin. Signs are counted likewise. A percentage is null where the mean size is within the margin. Agreement between methods doesn't show that they're right.", "quantities": [{"quantity": "the relaxation volume with the Fermi level tied to the conduction band's edge, in Å³", "methods_and_checks": ["Plane-wave PAW DFT, from supercells' stresses, with each method on its own lattice. Against measurements, and as a share of their mean size, HSE06 missed the volumes of 12 dopants in Si, Ge, GaAs and diamond by 20% on average, the pressure shifts of 16 levels in Si, Ge, GaAs and InP by 19%, and the traceless dipoles of 6 defects in Si and diamond by 26%, with every clear sign right. Most of those levels' shifts are largely the band's own. No other host was checked, and so no oxide or nitride."], "members": [{"member": "Al on a site of Ge", "HSE06": 9.8, "DD-r²SCAN": 9.6, "r²SCAN": 9.3}, {"member": "As on a site of Ge", "HSE06": 12.6, "DD-r²SCAN": 11.6, "r²SCAN": 12.2}, {"member": "Ga on a site of Ge", "HSE06": 12.5, "DD-r²SCAN": 12.1, "r²SCAN": 12.0}, {"member": "Sb on a site of Ge", "HSE06": 15.8, "DD-r²SCAN": 15.0, "r²SCAN": 15.6}], "agreement": {"margin": 0.7, "all methods": {"on_each_member's_sign": {"agree": 4, "disagree": 0}, "on_each_pair's_order": {"agree": 5, "disagree": 0, "too_close_to_tell": 1}}, "DD-r²SCAN against HSE06": {"on_each_member's_sign": {"agree": 4, "disagree": 0}, "on_each_pair's_order": {"agree": 5, "disagree": 0, "too_close_to_tell": 1}, "mean_difference": -0.6, "mean_absolute_difference_as_percent_of_the_mean_size": 4.7, "mean_absolute_difference_in_changes_between_members_as_percent_of_their_mean_size": 15.5}, "r²SCAN against HSE06": {"on_each_member's_sign": {"agree": 4, "disagree": 0}, "on_each_pair's_order": {"agree": 5, "disagree": 0, "too_close_to_tell": 1}, "mean_difference": -0.4, "mean_absolute_difference_as_percent_of_the_mean_size": 3.2, "mean_absolute_difference_in_changes_between_members_as_percent_of_their_mean_size": 5.5}}}]}